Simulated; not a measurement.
{"formula": "La3Rh8Au", "space_group": "R-3m", "property": "plasma frequency and Fermi velocity", "method": {"name": "r²SCAN", "program": "The DFT code and BoltzTraP2 26.3.1", "known_error": "In our tests on 28 metals, its plasma frequencies missed the measured ones by 13% in the median and were mostly too high, most of all in the magnets Fe and FeSn, at 1.7 and 2.6 times the measured."}, "notes": ["BoltzTraP2 interpolated the bands from 290 irreducible k-points. The sums over the Fermi surface are at 300 K, without spin–orbit coupling. The plasma frequency is Drude's, unscreened. All electrons are taken to have one mean free path λ, which isn't calculated. Correlations that make electrons heavier are left out."], "structure": {"cell": {"a": 5.364, "c": 26.661}, "sites": [["La", "3a", 0, 0, 0], ["La", "6c", 0, 0, 0.1349], ["Rh", "6c", 0, 0, 0.3324], ["Rh", "18h", 0.1659, 0.8341, 0.2535], ["Au", "3b", 0, 0, 0.5]], "relaxed_in": "r²SCAN", "starting_structure": "a guess, made by putting other elements into another crystal's structure, and relaxing or resizing it with learned potentials"}, "values": {"plasma_frequency_eV": 3.35, "rms_fermi_velocity_1e5_m_per_s": 3.39, "resistivity_times_mean_free_path_1e-16_ohm_m2": 15.8, "lowest_plasma_frequency_eV": 2.16, "highest_plasma_frequency_eV": 3.8, "resistivity_times_mean_free_path_along_best_axis_1e-16_ohm_m2": 12.5, "resistivity_times_mean_free_path_along_worst_axis_1e-16_ohm_m2": 33.3}, "ground_state": {"method": "r²SCAN", "program": "dft", "energy_above_hull_meV_per_atom": 0, "magnetic_order": "none"}, "notes_on_the_results": {"notes": ["The plasma frequency is 3.80 eV in the ab plane and 2.16 along c, with a root mean square of 3.35. On their own k-mesh, these sums have 0.69 states per eV and atom at the Fermi level.", "The resistivity times λ is 12.5 × 10⁻¹⁶ Ω m² in the ab plane and 33.3 along c, with a harmonic mean of 15.8."]}, "run_times": {"this_property": ["r²SCAN single point with band energies (12 atoms, 242 k-points, bands at 48 k-points): 24 s on 4 vCPUs (Intel Xeon).", "r²SCAN single point with band energies, 4 runs (12 atoms, 242 k-points): from 11 s (bands at 98 k-points) to 58 s (bands at 290 k-points) on 16 vCPUs, summing to 2.0 min.", "BoltzTraP2, band interpolation and Boltzmann transport, 3 runs (12 atoms, 9 bands): from 2 s (48 irreducible k-points) to 4 s (290 irreducible k-points) on 4 vCPUs (AMD EPYC), summing to 9 s.", "Together these used 35 vCPU-minutes."]}}